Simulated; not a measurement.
{"series": "Adsorption of Cl on rutile SnO₂(110)", "what_changes": "how the surface is ended", "about": "These values are gathered from the members' own records, and the series may have further members that aren't given here. A pair of members is compared in the methods that have both. The methods disagree on it if two put it in opposite orders, each by more than any stated margin, and it's otherwise too close to tell if one is within that margin. Signs are counted likewise. A percentage is null where the mean size is within the margin. Agreement between methods doesn't show that they're right.", "quantities": [{"quantity": "adsorption energy, in eV", "methods_and_checks": ["Plane-wave PAW DFT, with one adsorbate in a periodic slab's cell. A learned potential proposed the poses, r²SCAN+rVV10 relaxed the best, and the other functionals took its lowest structure, which they relaxed again on metals and left as it was elsewhere, so another form may be lower in them. Each value is for the lowest structure found in which the adsorbate stays whole, counted from the clean slab and the free adsorbate, and is negative for binding. A member that reacted in every start, or in effect in its lowest structure, is missing. Reactions weren't searched for and no barrier was calculated, so a member with no remark on a lower product may be only metastable too. Members can also differ in their cell, as each one's coverage shows, and unlike surfaces in their slab's thickness and in how fully they're ended."], "members": [{"member": "bare rutile SnO₂(110)", "note": "0.8 per nm²; Cl bonded to the surface's Sn at 2.48 Å; its class is unchecked against measurements", "r²SCAN+rVV10": -1.72, "rev-vdW-DF2": -1.62, "RPBE-D3": -1.46, "HSE06-D3": -1.53, "ωB97M-V": -1.35}, {"member": "fluorinated rutile SnO₂(110), with 4.7 terminal F and 4.7 bridging F per nm²", "note": "0.8 per nm²; no bond to the surface; its class is unchecked against measurements", "r²SCAN+rVV10": -0.26, "rev-vdW-DF2": -0.23, "RPBE-D3": -0.17, "HSE06-D3": -0.21, "ωB97M-V": -0.15}, {"member": "hydroxylated rutile SnO₂(110), with 4.7 terminal OH and 4.7 bridging OH per nm²", "note": "0.8 per nm²; Cl partly bonded to the surface's O at 2.33 Å, hydrogen-bonded; its class is unchecked against measurements", "r²SCAN+rVV10": -0.73, "rev-vdW-DF2": -0.73, "RPBE-D3": -0.62, "HSE06-D3": -0.61, "ωB97M-V": -0.38}], "agreement": {"margin": 0.05, "all methods": {"on_each_member's_sign": {"agree": 3, "disagree": 0}, "on_each_pair's_order": {"agree": 3, "disagree": 0}}, "rev-vdW-DF2 against r²SCAN+rVV10": {"on_each_member's_sign": {"agree": 3, "disagree": 0}, "on_each_pair's_order": {"agree": 3, "disagree": 0}, "mean_difference": 0.0433, "mean_absolute_difference_as_percent_of_the_mean_size": 4.8, "mean_absolute_difference_in_changes_between_members_as_percent_of_their_mean_size": 6.8}, "RPBE-D3 against r²SCAN+rVV10": {"on_each_member's_sign": {"agree": 3, "disagree": 0}, "on_each_pair's_order": {"agree": 3, "disagree": 0}, "mean_difference": 0.153, "mean_absolute_difference_as_percent_of_the_mean_size": 17.0, "mean_absolute_difference_in_changes_between_members_as_percent_of_their_mean_size": 11.6}, "HSE06-D3 against r²SCAN+rVV10": {"on_each_member's_sign": {"agree": 3, "disagree": 0}, "on_each_pair's_order": {"agree": 3, "disagree": 0}, "mean_difference": 0.12, "mean_absolute_difference_as_percent_of_the_mean_size": 13.3, "mean_absolute_difference_in_changes_between_members_as_percent_of_their_mean_size": 9.6}, "ωB97M-V against r²SCAN+rVV10": {"on_each_member's_sign": {"agree": 3, "disagree": 0}, "on_each_pair's_order": {"agree": 3, "disagree": 0}, "mean_difference": 0.277, "mean_absolute_difference_as_percent_of_the_mean_size": 30.6, "mean_absolute_difference_in_changes_between_members_as_percent_of_their_mean_size": 17.8}}}]}